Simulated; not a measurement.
{"series": "Adsorption of the hydrogen halides on fluorinated α-Al₂O₃(0001), with 15.3 bridging F per nm², beyond DFT", "what_changes": "the halogen", "about": "These values are gathered from the members' own records, and the series may have further members that aren't given here. A pair of members is compared in the methods that have both. The methods disagree on it if two put it in opposite orders, each by more than any stated margin, and it's otherwise too close to tell if one is within that margin. Signs are counted likewise. A percentage is null where the mean size is within the margin. Agreement between methods doesn't show that they're right.", "quantities": [{"quantity": "adsorption energy, in eV", "methods_and_checks": ["Plane-wave PAW DFT, with one adsorbate in a periodic slab's cell. A learned potential proposed the poses, r²SCAN+rVV10 relaxed the best, and the other functionals took its lowest structure, which they relaxed again on metals and left as it was elsewhere, so another form may be lower in them. Each value is for the lowest structure found in which the adsorbate stays whole, counted from the clean slab and the free adsorbate, and is negative for binding. A member that reacted in every start, or in effect in its lowest structure, is missing. Reactions weren't searched for and no barrier was calculated, so a member with no remark on a lower product may be only metastable too. Members can also differ in their cell, as each one's coverage shows, and unlike surfaces in their slab's thickness and in how fully they're ended. The methods beyond DFT are single points on r²SCAN+rVV10's structures. The RPA takes the whole slab and PBEsol's orbitals, and rSE adds renormalised single excitations. A CCSD(T)-corrected value is RPA+rSE's on the slab, or failing that r²SCAN+rVV10's, plus CCSD(T)'s difference from it on a capped cluster."], "members": [{"member": "HF", "note": "0.7 per nm²; hydrogen-bonded; in r²SCAN+rVV10 its class is unchecked against measurements; in RPA+rSE its class is unchecked against measurements", "RPA+rSE": -0.13, "RPA": -0.08, "r²SCAN+rVV10": -0.16, "rev-vdW-DF2": -0.12, "RPBE-D3": -0.14, "HSE06-D3": -0.14, "ωB97M-V": -0.13}, {"member": "HCl", "note": "0.7 per nm²; no bond to the surface; in r²SCAN+rVV10 its class is unchecked against measurements; in RPA+rSE its class is unchecked against measurements", "RPA+rSE": -0.13, "RPA": -0.09, "r²SCAN+rVV10": -0.15, "rev-vdW-DF2": -0.13, "RPBE-D3": -0.17, "HSE06-D3": -0.18, "ωB97M-V": -0.15}, {"member": "HBr", "note": "0.7 per nm²; no bond to the surface; in r²SCAN+rVV10 its class is unchecked against measurements; in RPA+rSE its class is unchecked against measurements", "RPA+rSE": -0.13, "RPA": -0.1, "r²SCAN+rVV10": -0.16, "rev-vdW-DF2": -0.13, "RPBE-D3": -0.17, "HSE06-D3": -0.21, "ωB97M-V": -0.16}], "agreement": {"margin": 0.05, "all methods": {"on_each_member's_sign": {"agree": 3, "disagree": 0}, "on_each_pair's_order": {"agree": 0, "disagree": 0, "too_close_to_tell": 3}}, "RPA against RPA+rSE": {"on_each_member's_sign": {"agree": 3, "disagree": 0}, "on_each_pair's_order": {"agree": 0, "disagree": 0, "too_close_to_tell": 3}, "mean_difference": 0.04, "mean_absolute_difference_as_percent_of_the_mean_size": 30.8, "mean_absolute_difference_in_changes_between_members_as_percent_of_their_mean_size": null}, "r²SCAN+rVV10 against RPA+rSE": {"on_each_member's_sign": {"agree": 3, "disagree": 0}, "on_each_pair's_order": {"agree": 0, "disagree": 0, "too_close_to_tell": 3}, "mean_difference": -0.0267, "mean_absolute_difference_as_percent_of_the_mean_size": 20.5, "mean_absolute_difference_in_changes_between_members_as_percent_of_their_mean_size": null}, "rev-vdW-DF2 against RPA+rSE": {"on_each_member's_sign": {"agree": 3, "disagree": 0}, "on_each_pair's_order": {"agree": 0, "disagree": 0, "too_close_to_tell": 3}, "mean_difference": 0.00333, "mean_absolute_difference_as_percent_of_the_mean_size": 2.6, "mean_absolute_difference_in_changes_between_members_as_percent_of_their_mean_size": null}, "RPBE-D3 against RPA+rSE": {"on_each_member's_sign": {"agree": 3, "disagree": 0}, "on_each_pair's_order": {"agree": 0, "disagree": 0, "too_close_to_tell": 3}, "mean_difference": -0.03, "mean_absolute_difference_as_percent_of_the_mean_size": 23.1, "mean_absolute_difference_in_changes_between_members_as_percent_of_their_mean_size": null}, "HSE06-D3 against RPA+rSE": {"on_each_member's_sign": {"agree": 3, "disagree": 0}, "on_each_pair's_order": {"agree": 0, "disagree": 0, "too_close_to_tell": 3}, "mean_difference": -0.0467, "mean_absolute_difference_as_percent_of_the_mean_size": 35.9, "mean_absolute_difference_in_changes_between_members_as_percent_of_their_mean_size": null}, "ωB97M-V against RPA+rSE": {"on_each_member's_sign": {"agree": 3, "disagree": 0}, "on_each_pair's_order": {"agree": 0, "disagree": 0, "too_close_to_tell": 3}, "mean_difference": -0.0167, "mean_absolute_difference_as_percent_of_the_mean_size": 12.8, "mean_absolute_difference_in_changes_between_members_as_percent_of_their_mean_size": null}}}]}